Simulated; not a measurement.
{"material": "P-6m2 WC(10-10) on P-4m2 CdZnTe₂(001) [zincblende (100)]", "family": "metals on semiconductors and insulators", "design": {"substrate": "CdZnTe2", "film": "WC", "fit": 1}, "method": "One abrupt interface between two stoichiometric slabs in vacuum, at 0 K, with the film strained to the substrate. Indices are on the axes of each space group's standard setting. Each crystal was relaxed beforehand in r²SCAN+rVV10 in VASP. The learned potential PET-MAD ranked its faces and endings, and with D3 chose the arrangement, and but for magnetic metals and some other magnets set the film's thinning and inner displacements and each slab's far face, which DFT holds as they are. r²SCAN+rVV10 in our DFT code (PAW, 480 eV, dipole correction) relaxed up to 6 Å on each side of the interface, and the same atoms of each slab alone, for up to three pairs of endings. The values are those of the pair with the highest work of separation less the cost of its two cuts, which is the potential's less what the bare slabs gain in DFT. Band edges are those of the unstrained bulk crystals in HSE06, plus any spin–orbit shift from r²SCAN in VASP, lined up by the atoms' potentials in each slab's middle, and followed to the interface along any field there.", "check_against_measurements": {"summary": "The barriers were compared with published measurements on 249 pairs, whatever face was measured and with a pair's two barriers related by its measured gap, and were 0.45 eV off for electrons and 0.53 for holes (root mean square), with the largest misses on wide gaps. Their differences between two substrates under one metal beat predicting none, though for electrons only narrowly without the gaps of over 5 eV, but those between two metals on one substrate didn't: they were 0.44 eV off against 0.38, though 70% of those measured at 0.2 eV or more had the right sign. The works were compared with those of 62 pairs, mostly from liquid drops on ceramics or glass and then raised by 28% (the median by which the solid metals' calculated surface energies exceed their liquids' measured surface tensions), and were 0.76 J/m² too high on average, most of all on nitrides, SiC and diamond, and their differences were worse than predicting none (1.04 against 0.54 J/m²). The dipole is unchecked. Where two metals' barriers were calculated to differ by 0.65 eV or more, the measured difference was typically a third of that, so a ranking of metals is the calculation's, and may not hold in real contacts. The 25 electron barriers that were calculated at 0.6 eV or less, with 1.5 eV or more for holes, were 0.5 eV too low on average. About a fifth of the library was added after this comparison: most of its magnets, ordered alloys and semimetals, every crystal of over 24 atoms, and those with Pr, Nd or a noble gas. Eleven electron barriers with those metals, seven of them Cr's, were then 0.77 eV off, or 0.43 without Cr on BN, which was 2.2 eV too low. Three more were stopped unfinished.", "properties": {"electron barrier": {"bar": "missed, with an error in a change of substrate of 0.63 eV, against a bar of 0.40 and 1.31 for predicting no change", "least_change_taken_as_resolved": "0.65 eV"}, "hole barrier": {"bar": "missed, with an error in a change of substrate of 0.80 eV, against a bar of 0.40 and 1.71 for predicting no change", "least_change_taken_as_resolved": "0.8 eV"}}, "failed": {"a barrier's change between two metals on one substrate": "an error of 0.44 eV, against a bar of 0.40 and 0.38 for predicting no change", "work of separation": "an error in a change of 1.04 J/m², against a bar of 0.45 and 0.54 for predicting no change"}}, "warnings": ["Under this face, CdZnTe₂'s ordered cell has planes with unlike shares of Cd and Zn, where a random alloy's are alike. So its bare levels and the values belong to this ordering and ending, and needn't be the alloy's.", "CdZnTe₂ is a small ordered cell, which stands for a crystal whose mixed atoms are usually disordered. Its gap and band edges may differ from a random one's by a few tenths of an eV.", "Nothing tests how far the two crystals would react in time, or whether this interface could be grown. Other faces, endings or oxygen contents can give very different values."], "caution": "Some of these results are doubtful; see the notes after them.", "substrate": {"formula": "CdZnTe2", "space_group": "P-4m2", "lattice_lengths_A": [4.431, 4.431, 6.381], "face": "(001)", "cells_in_the_ending": 2, "outer_planes_before_relaxing": "Zn, Te₂ at 1.5 Å", "on_the_relaxed_bare_face": "each element's outermost atom lies at a depth of 0.0 Å for Te, 0.0 Å for Zn and 1.8 Å for Cd", "hse06_gap_eV": 1.53, "r2scan_rvv10_gap_without_spin_orbit_coupling_eV": 1.36, "spin_orbit_coupling_included": true, "bare_ionisation_energy_eV": 5.2, "bare_electron_affinity_eV": 3.67}, "film": {"formula": "WC", "space_group": "P-6m2", "lattice_lengths_A": [2.905, 2.905, 2.833], "face": "(10-10)", "cells_in_the_ending": 1, "outer_planes_before_relaxing": "C, W at 0.8 Å, C at 2.5 Å", "on_the_relaxed_bare_face": "each element's outermost atom lies at a depth of 0.0 Å for C and 0.6 Å for W", "note": "The lattice lengths are the unstrained crystal's, and the bare levels the strained film's.", "bare_work_function_eV": 5.56}, "fit": "5 cells of WC(10-10) on 2 of CdZnTe₂(001), with [2-423] along [110], in 39.3 Å² and 82 atoms; the film is strained by −1.1% and −3.5% in the plane and +1.4% along its normal", "values": {"electron_barrier_eV": 1.0, "hole_barrier_eV": 0.53, "work_of_separation_J_per_m2": 0.81, "shortest_distance_across_A": 2.15, "interface_dipole_eV": 0.9}, "standard_errors": {}, "definitions": {"electron_barrier_eV": "The substrate's conduction edge less the Fermi level.", "hole_barrier_eV": "The Fermi level less the substrate's valence edge.", "work_of_separation_J_per_m2": "The energy to part the interface into two relaxed slabs, with the film still strained.", "shortest_distance_across_A": "The shortest distance between an atom of the substrate and one of the film.", "interface_dipole_eV": "How far joining raises the film's levels against the substrate's, from where a common vacuum level puts them."}, "search": ["the learned potential PET-MAD, with D3's dispersion, relaxed 32 placings, and has a work of separation of 0.62 J/m² for this one", "CdZnTe₂(001) is made neutral by a partly filled outer plane, and ends, before relaxing and in 2 cells of its face, in Zn, Te₂ at 1.5 Å", "WC ends, before relaxing and in one cell of its face, in C, W at 0.8 Å, C at 2.5 Å", "CdZnTe₂'s indices are on its ordered cell's axes, and its (001) is the (100) face of its parent zincblende"], "other_endings": [], "bonding": "shortest distance across 2.15 Å (C–Zn, the film's atom first); contacts within 1.17 times their covalent radii and 0.7 Å of both atoms' shortest: C–Zn 5.1 per nm² at 2.15–2.21 Å, C–Te 2.5 per nm² at 2.26 Å, W–Zn 2.5 per nm² at 2.78 Å", "structure": {"cell_A": [[4.431, 4.431, 0.0], [-4.431, 4.431, 0.0], [0.0, 0.0, 50.4]], "symbols": "Zn Te Te Cd Cd Te Te Zn Zn Te Te Cd Cd Te Te Zn Zn Te Te Cd Cd Te Te Zn Zn Te Te Cd Cd Te Te Zn W C W C W C W C W C W C W C W C W C W C W C W C W C W C W C W C W C W C W C W C W C W C W C W C W C", "substrate_atoms": 32, "positions_from_the_learned_potential_A": [[2.22, 2.22, 7.02], [2.22, 4.67, 7.02], [-2.21, 4.21, 7.02], [-4.42, 4.43, 8.8], [0.01, 4.43, 8.8], [-0.01, 6.64, 10.54], [0.01, 2.21, 10.54], [2.22, 2.22, 11.99], [2.22, 6.65, 11.99], [2.22, 4.43, 13.46], [-2.22, 4.43, 13.46], [0.0, 0.0, 15.18], [0.0, 4.43, 15.18], [0.0, 6.65, 16.91], [0.0, 2.22, 16.91], [2.22, 2.22, 18.37], [2.22, 6.65, 18.37], [2.22, 4.43, 19.84], [-2.22, 4.43, 19.84], [0.0, 0.0, 21.56], [0.0, 4.43, 21.56], [0.0, 6.65, 23.29], [0.0, 2.22, 23.29], [2.22, 2.22, 24.76], [2.22, 6.65, 24.76], [2.25, 4.43, 26.21], [-2.2, 4.42, 26.2], [-4.38, 4.46, 27.98], [0.04, 4.33, 27.93], [-0.28, 6.6, 29.48], [-0.04, 2.21, 29.81], [1.93, 6.49, 30.72], [0.44, 6.8, 43.38], [-1.33, 5.92, 42.61], [-0.0, 5.47, 40.9], [-0.89, 7.25, 40.03], [0.44, 6.8, 38.34], [-1.33, 5.92, 37.48], [0.0, 5.47, 35.79], [-0.89, 7.24, 34.94], [0.44, 6.81, 33.23], [-1.33, 5.91, 32.55], [-0.44, 4.14, 43.38], [-2.22, 3.26, 42.61], [-0.89, 2.82, 40.9], [-1.77, 4.59, 40.03], [-0.44, 4.15, 38.34], [-2.21, 3.26, 37.48], [-0.88, 2.82, 35.79], [-1.77, 4.59, 34.93], [-0.44, 4.16, 33.19], [-2.21, 3.26, 32.51], [-1.33, 1.49, 43.38], [1.33, 5.03, 42.61], [2.66, 4.59, 40.9], [1.77, 6.36, 40.03], [-1.33, 1.49, 38.34], [1.33, 5.03, 37.48], [2.66, 4.59, 35.78], [1.77, 6.36, 34.93], [-1.33, 1.48, 33.23], [1.35, 5.04, 32.49], [2.22, 3.26, 43.38], [0.44, 2.37, 42.61], [1.77, 1.93, 40.9], [0.88, 3.7, 40.03], [2.22, 3.26, 38.34], [0.44, 2.37, 37.48], [1.77, 1.93, 35.79], [0.88, 3.7, 34.92], [2.23, 3.26, 33.19], [0.44, 2.37, 32.4], [-3.1, 5.03, 43.38], [3.99, 4.14, 42.61], [-3.54, 3.7, 40.9], [-0.0, 1.04, 40.03], [-3.1, 5.03, 38.34], [3.99, 4.15, 37.48], [-3.54, 3.7, 35.79], [0.01, 1.05, 34.93], [-3.1, 5.03, 33.19], [3.99, 4.14, 32.58]], "relaxed_positions_A": [[2.22, 2.22, 7.02], [2.22, 4.67, 7.02], [-2.21, 4.21, 7.02], [-4.42, 4.43, 8.8], [0.01, 4.43, 8.8], [-0.01, 6.64, 10.54], [0.01, 2.21, 10.54], [2.22, 2.22, 11.99], [2.22, 6.65, 11.99], [2.22, 4.43, 13.46], [-2.22, 4.43, 13.46], [0.0, 0.0, 15.18], [0.0, 4.43, 15.18], [0.0, 6.65, 16.91], [0.0, 2.22, 16.91], [2.22, 2.22, 18.37], [2.22, 6.65, 18.37], [2.22, 4.43, 19.84], [-2.22, 4.43, 19.84], [0.0, 0.0, 21.56], [0.0, 4.43, 21.56], [0.0, 6.65, 23.29], [0.0, 2.22, 23.29], [2.22, 2.22, 24.76], [2.22, 6.65, 24.76], [2.3, 4.45, 26.25], [-2.08, 4.41, 26.22], [-4.25, 4.35, 27.95], [0.14, 4.4, 28.05], [-0.44, 6.64, 29.52], [-0.05, 2.16, 29.99], [1.81, 6.44, 30.68], [0.4, 6.81, 43.24], [-1.37, 5.92, 42.46], [-0.04, 5.48, 40.76], [-0.93, 7.25, 39.89], [0.4, 6.81, 38.2], [-1.37, 5.92, 37.33], [-0.04, 5.47, 35.65], [-0.93, 7.25, 34.8], [0.4, 6.82, 33.12], [-1.38, 5.92, 32.46], [-0.48, 4.15, 43.24], [-2.26, 3.26, 42.46], [-0.93, 2.82, 40.76], [-1.82, 4.59, 39.89], [-0.48, 4.15, 38.2], [-2.26, 3.27, 37.33], [-0.93, 2.83, 35.64], [-1.82, 4.59, 34.79], [-0.49, 4.17, 33.06], [-2.26, 3.27, 32.38], [-1.37, 1.49, 43.24], [1.29, 5.04, 42.46], [2.62, 4.59, 40.76], [1.73, 6.37, 39.89], [-1.37, 1.49, 38.2], [1.29, 5.04, 37.33], [2.62, 4.59, 35.64], [1.73, 6.37, 34.8], [-1.38, 1.49, 33.11], [1.31, 5.06, 32.33], [2.17, 3.26, 43.24], [0.4, 2.38, 42.46], [1.73, 1.94, 40.76], [0.84, 3.71, 39.89], [2.17, 3.27, 38.2], [0.4, 2.38, 37.33], [1.73, 1.94, 35.64], [0.84, 3.71, 34.76], [2.19, 3.28, 33.07], [0.39, 2.38, 32.19], [-3.14, 5.04, 43.24], [3.94, 4.15, 42.46], [-3.59, 3.71, 40.76], [-0.04, 1.05, 39.89], [-3.14, 5.04, 38.2], [3.95, 4.15, 37.33], [-3.58, 3.71, 35.65], [-0.04, 1.05, 34.78], [-3.13, 5.03, 33.07], [3.93, 4.14, 32.45]], "largest_force_eV_per_A": 0.026}, "notes_on_the_results": {"known_limit": "Against measurements of liquid metals on crystals with a gap, this method's works of separation did worse than predicting no change. They are those of ideal, clean faces, and can be many times the measured ones, above all on diamond, SiC and nitrides. ", "warnings": ["CdZnTe₂'s bare levels, and so the dipole, are those of its partly filled plane, and may be far from a real surface's. So may the line-up, where the crystals hardly bond.", "Alone, the slab of CdZnTe₂ has rearranged, moving an atom of Zn by 1.4 Å. Its bare levels are that slab's, and the work is measured against it."]}, "run_times": ["structure search with the learned potential PET-MAD and D3 (82 atoms): 199 s on 16 vCPUs (AMD EPYC).", "r²SCAN+rVV10 potentials and edges of a bulk crystal in our DFT code (4 atoms): 5 s on 16 vCPUs (AMD EPYC).", "HSE06 band edges of a bulk crystal in our DFT code (4 atoms): 8 s on 16 vCPUs (AMD EPYC).", "r²SCAN+rVV10 relaxation of a slab in our DFT code, 3 runs (32 to 82 atoms): 59 to 434 s each on 16 vCPUs (Intel Xeon).", "r²SCAN+rVV10 single point of a slab in our DFT code, 3 runs (32 to 82 atoms): 48 to 509 s each on 16 vCPUs (Intel Xeon)."]}